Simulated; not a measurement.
{"property": "nucleation of a metal on a surface: a small cluster, flat against heaped", "metal": "Ir", "atoms": 2, "substrate": "bare α-MoO₃(010)", "series": ["Ir clusters on bare α-MoO₃(010), by the number of atoms", "Clusters of 2 atoms on bare α-MoO₃(010), by the metal", "Clusters of 2 Ir atoms, by the substrate"], "slab": "The slab was cut from the bulk crystal, with one double layer of octahedra, of which the lower Mo and two in three of their O are held. Its cell has 72 atoms. The face's indices are those of the setting Pbnm. The slab is one sheet. A metal can give electrons to this oxide's low empty band. Its energies would then depend more on the cell, the k-mesh and any self-trapping, which weren't tested here.", "method": "Plane-wave PAW DFT, with a dipole correction, a 2×2 k-mesh shifted off Γ and 0.03 eV of Gaussian smearing, from which the energies are extrapolated to none. r²SCAN+rVV10 (cutoff 570 eV) chose the structures. PBEsol (510 eV) and rev-vdW-DF2 (510 eV) relaxed those again wherever they give a value, with no wider search. All are on r²SCAN+rVV10's lattice. HSE06+D3(BJ) (510 eV) gives single points on r²SCAN+rVV10's structures. In the DFT code each final energy had a search for lower electronic states with collinear spins, which doesn't try every magnetic order. There is no spin–orbit, zero-point or thermal term, and no vibrations were calculated. The free atom is in each method's lowest state, which needn't be the real atom's.", "search": "The learned potentials PET-MAD-S v1.6.0 and PET-OMat-S v1.0.0 (with D3) and a third one relaxed 350 random, grown and altered starts, and any that split or came within 4.3 Å of its periodic image was dropped. r²SCAN+rVV10 at 450 eV on a 1×1 k-mesh shifted off Γ began to relax 15 of their low structures, and went on with 7, of which 2 had the full settings. A potential also chose some of the relaxations' steps, but every structure here ends on DFT's own forces (at most 0.06 eV/Å, or 0.08 in the other relaxed methods).", "definitions": "A cluster is heaped if an atom sits on top of others, or stands over 1.2 Å above one and clearly further from the slab, so an upright one counts. Any other is called flat, and can be tilted, puckered or even three-dimensional. Either may be a saddle. One under which a bond of the slab has parted counts apart, as reacted. Reactions, alloying and defects weren't searched for. But for their difference, the energies are of the lower of flat and heaped, and a positive binding is a gain.", "known_errors": "This method missed our own marks against measurements. In r²SCAN+rVV10, dimers' binding on metals had a median error of 47% (0.09 eV; always guessing the measured median gives 34%), too strong in 6 of 14, with the right sign in 10 of 11 changes over 0.1 eV. Lone atoms' binding, nearly all on metals, had a median error of 26% (0.53 eV; always guessing the measured median gives 15%), too strong in 21 of 26, with the right sign in 48 of 62 changes over 0.1 eV. Whether the flat cluster of six is the lower gave the observed wetting in 50 of 59 pairs, and wrongly said 'wets' in 9 and 'does not wet' in 0, while guessing that metals alone are wetted gets 50. No nitride, silica or passivated face was among these. A search of twice the effort from another seed, on 25 random pairs of this sort, ended over 0.1 eV lower for 8 of 129 structures and as much higher for 1 (by at most 1.2 eV, or 11% of that one's binding against free atoms). It found 6 forms that the first hadn't, and missed 3. With a denser mesh (and a metal one layer thicker) or a wider sheet, the binding per atom of 12 clusters of four against free atoms moved by at most 0.09 eV (2%). Heaped less flat moved by at most 0.11 eV (10% of its mean size), but for one case whose new search missed the lowest heap, by 2.0 eV.", "doubts": ["Some of these results are doubtful; see the notes after them."], "energies_eV": {"heaped less flat, for the whole cluster (positive if flat is lower)": {"r²SCAN+rVV10": 1.88, "PBEsol": 1.88, "rev-vdW-DF2": 1.8, "HSE06+D3(BJ)": 1.97}, "binding per atom, against lone adatoms": {"r²SCAN+rVV10": 0.31, "PBEsol": 0.44, "rev-vdW-DF2": 0.36, "HSE06+D3(BJ)": 0.09}, "binding of the last atom, against a lone adatom": {"r²SCAN+rVV10": 0.62, "PBEsol": 0.87, "rev-vdW-DF2": 0.72, "HSE06+D3(BJ)": 0.18}, "energy per atom over the bulk metal": {"r²SCAN+rVV10": 2.97, "PBEsol": 2.85, "rev-vdW-DF2": 2.8}, "binding per atom, against free atoms": {"r²SCAN+rVV10": 4.61, "PBEsol": 5.52, "rev-vdW-DF2": 4.91, "HSE06+D3(BJ)": 3.97}}, "agreement_on_the_sign": {"heaped less flat, for the whole cluster (positive if flat is lower)": "all 4 methods agree", "binding per atom, against lone adatoms": "all 4 methods agree"}, "structures_in_r²SCAN+rVV10": {"surface_cell_ang": [[11.04, 0.0], [0.0, 11.71]], "flat": {"shape": "a line", "raised_atoms": 0, "distances_between_neighbours_ang": [2.52], "each_atom's_nearest_in_the_slab_ang": ["O 1.96, O 1.96", "O 1.97, O 1.97"], "heights_over_the_clean_slab's_highest_atom_but_H_ang": [0.09, 0.16], "largest_move_of_a_slab_atom_but_H_ang": 0.41, "bader_charge_e": 1.09, "atoms'_Hirshfeld_moments_muB": [0.8, 0.7], "moment_of_the_cell_muB": 2.0, "highest_filled_and_lowest_empty_level_on_the_mesh_from_the_vacuum_eV": [-6.43, -5.94], "binding_within_the_cluster_lifted_off_and_frozen_eV": 3.45, "binding_of_that_frozen_cluster_to_the_slab_eV": 5.77, "distance_to_its_periodic_image_ang": 9.2, "atoms_from_its_middle_ang": ["Ir 0.00 1.26 -0.04", "Ir 0.00 -1.26 0.04"], "nearest_slab_atoms_ang": ["O -1.92 1.61 -0.03", "O 1.92 1.61 -0.03", "O 1.95 -1.54 -0.01", "O -1.95 -1.54 -0.01", "Mo 1.78 -1.69 -1.81", "Mo -1.78 -1.69 -1.82", "Mo 1.76 2.09 -1.80", "Mo -1.76 2.09 -1.80", "O 0.00 1.94 -2.61", "O 0.00 -2.04 -2.54", "O 1.83 -0.02 -2.25", "O -1.83 -0.02 -2.25"]}, "heaped": {"shape": "a line", "raised_atoms": 1, "distances_between_neighbours_ang": [2.31], "each_atom's_nearest_in_the_slab_ang": ["O 1.85", "O 1.98, O 2.02, O 2.17, O 2.26"], "heights_over_the_clean_slab's_highest_atom_but_H_ang": [1.1, -0.73], "largest_move_of_a_slab_atom_but_H_ang": 0.51, "bader_charge_e": 1.38, "atoms'_Hirshfeld_moments_muB": [0.0, 0.0], "moment_of_the_cell_muB": 0.0, "highest_filled_and_lowest_empty_level_on_the_mesh_from_the_vacuum_eV": [-6.19, -5.66], "binding_within_the_cluster_lifted_off_and_frozen_eV": 3.94, "binding_of_that_frozen_cluster_to_the_slab_eV": 3.4, "distance_to_its_periodic_image_ang": 10.5, "atoms_from_its_middle_ang": ["Ir -0.38 -0.59 0.92", "Ir 0.38 0.59 -0.92"], "nearest_slab_atoms_ang": ["O -1.25 -1.84 -0.14", "O -1.28 0.10 -1.89", "O 2.01 0.06 -1.98", "O 0.43 2.13 -2.45", "O 2.06 1.89 -0.17", "Mo -1.51 2.17 -1.71", "Mo 2.30 2.25 -1.86", "O -1.87 2.39 -0.09", "O 0.41 -2.03 -2.40", "O 2.30 -1.99 -0.15", "Mo 2.25 -1.92 -1.82", "Mo -1.43 -2.06 -1.91"]}}, "states_in_HSE06+D3(BJ)": {"flat": {"moment_of_the_cell_muB": 2.0, "highest_filled_and_lowest_empty_level_on_the_mesh_from_the_vacuum_eV": [-6.84, -5.7]}, "heaped": {"moment_of_the_cell_muB": 0.0, "highest_filled_and_lowest_empty_level_on_the_mesh_from_the_vacuum_eV": [-6.41, -5.44]}, "clean slab": {"band_edges_from_the_vacuum_on_a_2x2_mesh_through_Gamma_eV": [-9.62, -6.35]}, "D3's_part_of_heaped_less_flat_which_can_jump_with_coordination_eV": 0.09}, "lone_adatom": {"binding_against_the_free_atom_eV": {"r²SCAN+rVV10": 4.3, "PBEsol": 5.09, "rev-vdW-DF2": 4.54, "HSE06+D3(BJ)": 3.88}, "in_r²SCAN+rVV10": {"each_atom's_nearest_in_the_slab_ang": ["O 1.91, O 1.91"], "heights_over_the_clean_slab's_highest_atom_but_H_ang": [0.17], "largest_move_of_a_slab_atom_but_H_ang": 0.28, "bader_charge_e": 0.61, "atoms'_Hirshfeld_moments_muB": [0.7], "moment_of_the_cell_muB": 1.0, "highest_filled_and_lowest_empty_level_on_the_mesh_from_the_vacuum_eV": [-7.14, -6.15]}}, "free_atom's_unpaired_electrons": {"r²SCAN+rVV10": 3.0, "PBEsol": 3.0, "rev-vdW-DF2": 3.0, "HSE06+D3(BJ)": 3.0}, "bulk_metal_cohesive_energy_eV": {"r²SCAN+rVV10": 7.58, "PBEsol": 8.38, "rev-vdW-DF2": 7.71}, "clean_slab_in_r²SCAN+rVV10": {"band_edges_from_the_vacuum_on_a_2x2_mesh_through_Gamma_eV": [-8.91, -6.58]}, "notes_on_the_results": {"doubts": ["An atom of the heaped cluster lies 0.7 Å below the slab's highest atom but H, and so in the surface or a hollow of it.", "The program questioned the state or energy of the lone adatom in HSE06+D3(BJ) (dispersion_reference_change), the flat cluster in HSE06+D3(BJ) (dispersion_reference_change), the heaped cluster in HSE06+D3(BJ) (dispersion_reference_change) and the clean slab in HSE06+D3(BJ) (dispersion_reference_change)."]}, "run_times": ["relaxations with a learned potential, and not DFT, 6 runs (73 to 74 atoms): 1 to 15 s each on one shared H100.", "search for a cluster's structures on the learned potential PET-MAD-S v1.6.0, 2 runs (73 to 74 atoms): 211 to 638 s each on 8 vCPUs (AMD EPYC, Intel Xeon).", "search for a cluster's structures on the learned potential PET-OMat-S v1.0.0, 2 runs (73 to 74 atoms): 218 to 771 s each on 8 vCPUs (AMD EPYC, Intel Xeon).", "r²SCAN+rVV10 points of a first look at a cluster, in the DFT code, 18 runs (73 to 74 atoms): 137 to 669 s each on 8 vCPUs (AMD EPYC, AMD EPYC 9755, Intel Xeon).", "r²SCAN+rVV10 points of a first look at a cluster (first steps chosen on PET-MAD-S v1.6.0, corrected to them), in the DFT code, 3 runs (73 to 74 atoms): 266 to 389 s each on 8 vCPUs (AMD EPYC 9755).", "r²SCAN+rVV10 points of a first look at a cluster (first steps chosen on PET-OMat-S v1.0.0, corrected to them), in the DFT code, 2 runs (73 to 74 atoms): 319 to 339 s each on 8 vCPUs (AMD EPYC 9755).", "r²SCAN+rVV10 points that relax a cluster, in the DFT code, 5 runs (73 to 74 atoms): 104 to 968 s each on 8 vCPUs (AMD EPYC, AMD EPYC 9755, Intel Xeon).", "r²SCAN+rVV10 points that relax a cluster (first steps chosen on PET-MAD-S v1.6.0, corrected to them), in the DFT code, 2 runs (74 atoms): 186 to 328 s each on 8 vCPUs (AMD EPYC, AMD EPYC 9755).", "r²SCAN+rVV10 points that relax a cluster (first steps chosen on PET-OMat-S v1.0.0, corrected to them), in the DFT code (74 atoms): 756 s on 8 vCPUs (Intel Xeon).", "r²SCAN+rVV10 points that relax a cluster, with the search for lower states, in the DFT code, 2 runs (73 to 74 atoms): 363 to 560 s each on 16 vCPUs (AMD EPYC, Intel Xeon Platinum 8488C).", "r²SCAN+rVV10 points that relax a cluster, with the search for lower states (first steps chosen on PET-MAD-S v1.6.0, corrected to them), in the DFT code (74 atoms): 874 s on 16 vCPUs (Intel Xeon).", "PBEsol points that relax a cluster, with the search for lower states, in the DFT code, 2 runs (73 to 74 atoms): 289 to 502 s each on 16 vCPUs (AMD EPYC, Intel Xeon).", "rev-vdW-DF2 points that relax a cluster, with the search for lower states, in the DFT code, 2 runs (73 to 74 atoms): 194 to 363 s each on 16 vCPUs (AMD EPYC, Intel Xeon).", "HSE06+D3(BJ) single point of a cluster on its slab, with the search for lower states, in the DFT code, 3 runs (73 to 74 atoms): 1,569 to 8,083 s each on 32 vCPUs (AMD EPYC 9755, Intel Xeon).", "r²SCAN+rVV10 single points of a cluster lifted off its slab, with the search for lower states, in the DFT code, 2 runs (2 atoms): 263 to 305 s each on 8 vCPUs (Intel Xeon).", "PBEsol points that relax a cluster, with the search for lower states (first steps chosen on PET-MAD-S v1.6.0, corrected to them), in the DFT code (74 atoms): 316 s on 16 vCPUs (AMD EPYC 9755).", "rev-vdW-DF2 points that relax a cluster, with the search for lower states (first steps chosen on PET-MAD-S v1.6.0, corrected to them), in the DFT code (74 atoms): 789 s on 16 vCPUs (Intel Xeon).", "r²SCAN+rVV10 relaxation of a clean slab (72 atoms): 167 s on 16 vCPUs (AMD EPYC).", "test of whether clusters break a slab's bonds, on the learned potential PET-MAD-S v1.6.0 (76 atoms): 212 s on 4 vCPUs (AMD EPYC).", "test of whether clusters break a slab's bonds, on the learned potential PET-OMat-S v1.0.0 (76 atoms): 173 s on 4 vCPUs (AMD EPYC).", "drawing of a cluster's random starts, 14 runs (73 to 78 atoms): 3 to 4 s each on 4 vCPUs (AMD EPYC, Intel Xeon).", "PBEsol relaxation of a clean slab, 2 runs (72 atoms): 11 to 157 s each on 16 vCPUs (AMD EPYC 9R45, Intel Xeon).", "rev-vdW-DF2 relaxation of a clean slab, 2 runs (72 atoms): 35 to 99 s each on 16 vCPUs (AMD EPYC, Intel Xeon).", "r²SCAN+rVV10 single point of a clean slab, with the search for lower states, in the DFT code (72 atoms): 220 s on 16 vCPUs (Intel Xeon).", "r²SCAN+rVV10 states of a free atom in the DFT code (1 atoms): 242 s on 8 vCPUs (AMD EPYC).", "r²SCAN+rVV10 relaxation of a bulk metal in the DFT code (1 atoms): 12 s on 8 vCPUs (AMD EPYC).", "r²SCAN+rVV10 single point of a clean slab, for its band edges, in the DFT code (72 atoms): 9 s on 32 vCPUs (AMD EPYC).", "PBEsol single point of a clean slab, with the search for lower states, in the DFT code (72 atoms): 57 s on 16 vCPUs (AMD EPYC).", "PBEsol states of a free atom in the DFT code (1 atoms): 33 s on 8 vCPUs (AMD EPYC).", "PBEsol relaxation of a bulk metal in the DFT code (1 atoms): 8 s on 8 vCPUs (AMD EPYC).", "rev-vdW-DF2 single point of a clean slab, with the search for lower states, in the DFT code (72 atoms): 156 s on 16 vCPUs (Intel Xeon).", "rev-vdW-DF2 states of a free atom in the DFT code (1 atoms): 81 s on 8 vCPUs (AMD EPYC).", "rev-vdW-DF2 relaxation of a bulk metal in the DFT code (1 atoms): 10 s on 8 vCPUs (AMD EPYC).", "HSE06+D3(BJ) single point of a clean slab, with the search for lower states, in the DFT code (72 atoms): 1,991 s on 32 vCPUs (AMD EPYC 9755).", "HSE06+D3(BJ) states of a free atom in the DFT code (1 atoms): 86 s on 8 vCPUs (AMD EPYC).", "HSE06+D3(BJ) single point of a clean slab, for its band edges, in the DFT code (72 atoms): 55 s on 32 vCPUs (AMD EPYC 9755)."]}